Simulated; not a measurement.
{"reaction": "SnCl2 + AlH3 → SnHCl + AlH2Cl", "what": "Exchange of ligands in the gas: Cl on Sn changes places with H on the Al of AlH3.", "about": "One reaction of two uncharged molecules in the gas. The first is a precursor for atomic layer or chemical vapour deposition, a fragment of one or the product of its earlier exchanges, and the other a co-reactant, etchant, by-product or radical that it may meet. Such reactions run where doses overlap, and are only analogues of those on a surface. The reaction was listed by rule, so the same pair may react faster in another way, and its molecules may never have been made. Each is taken as a monomer, though some, such as BH3 and many of Al's, dimerise. Formulas show which atoms are joined, and no multiple bonds.", "method": {"program": "PySCF 2.15.1, in Gaussian basis sets with density fitting. Elements beyond Kr have scalar-relativistic core potentials, and lighter ones no relativity.", "search": "The learned potential OrbMol-v2 searched each molecule's shapes, conformers and spins. It sought the path from random guesses with the bonds half made, and by drawing the free molecules together, and followed each saddle down on both sides. Isomers of one complex are taken to interconvert freely.", "structures": "The lowest few forms of each molecule and the lowest path's saddles were relaxed in ωB97X-D3(BJ), in def2-TZVP with def2-SVP on C and H. So were that path's intermediates, and the reactants' complex and the deepest one where the potential binds them by over 34 kJ/mol, in one whole spin. That functional also gave the harmonic vibrations (by finite differences), the dipoles, the Mayer bond orders and the Hirshfeld charges, whose free atoms are spherical, spin-restricted Hartree–Fock ones.", "energies": "Single points on those structures in def2-TZVPD, with no counterpoise correction. ωB97M-V is the main method, and each molecule has the spin that is lowest in it. Open shells are unrestricted, and so is a singlet saddle, pair's complex or molecule with a partly filled d shell, where ωB97X-D3(BJ) finds that lower. Those states were tested for stability only in that functional, from which the others start. The d⁰ molecules of Cr, Ru and Os were tested too, unless a doubt says otherwise, but are taken as open shells only where all four functionals prefer that by 8 kJ/mol or more, since exact exchange favours it. Other singlet molecules are restricted and untested. r²SCAN has no exact exchange, and usually puts barriers too low. Spin–orbit coupling is left out, but for the levels of free O, OH and halogen atoms, which are from separate first-order PBE0 runs in our DFT code.", "CCSD(T)": "On restricted Hartree–Fock orbitals with a frozen core, in def2-TZVPP, plus MP2's change on going to def2-QZVPP. It isn't extrapolated to a complete basis. Transition metals' outer s and p shells, and the d shells of Ga to Br and In to I, are correlated in these valence bases with no counterpoise correction, which overbinds their saddles and complexes (by up to 26 kJ/mol, or 39%, in a few tests in MP2).", "thermal_terms": "Ideal gases at 1 bar, of rigid rotors with unscaled harmonic vibrations, each in one conformer. The entropy of modes under about 100 cm⁻¹ is damped by Grimme's formula. All the methods share these terms.", "rates": "Transition-state theory from the free reactants over each saddle, with Eckart's tunnelling. That is in series with their meeting, as hard spheres 5 Å across, and with the products' parting, by detailed balance with such a meeting (or for a single product, with its falling apart at kT/h). They're forward rates, in the limit of high pressure, with any complex in a steady state. An error of 10 kJ/mol changes one eightfold at 300 °C. The shared entropies' error can be tenfold too, and isn't in the spread."}, "known_errors": ["Against measurements on small molecules, ωB97M-V missed three of our five marks. Its reaction enthalpies are off by 7 kJ/mol on average (8%) in 27 cases with no transition metal, which passed, and by 20 (24%) in 14 with one, which missed. Its 16 rates of abstraction are off threefold on average, which passed. Its 12 other rates are off twentyfold, and their changes between like cases by 106%, which missed. The worst are its only two of transition metals: Ti(NMe2)4 with NH3 is ten million times too slow, for no known reason, and Fe(CO)4 with H2, which changes spin, 20,000 times too fast. Its 20 activation energies are off by 7 kJ/mol (42%), which missed. In that order CCSD(T), which lacks that Ti case, is off by 6%, 16%, elevenfold, eightfold and 21%. Four more cases have no calculated rate. Nearly all the rates are of silanes and germanes, and none is of Mo, W, Ru, Rh or Ir, nor of an exchange between centres, a silylation, an addition to an oxo or a transfer of O.", "In 47 random cases with a rate, most of them small, a separate search from other random starts gave one over ten times higher in 1 (2%), by 300,000 times, and over ten times lower in 2.", "DFT refines only the potential's lowest saddle for a stage, unless that fails. "], "molecules": {"SnCl2": {"spin": "singlet", "reacting_bonds": ["Sn–Cl 2.35 Å, order 1.01"], "charges_e": ["Sn +0.49"], "dipole_D": 3.31, "symmetry_number": 2}, "AlH3": {"spin": "singlet", "reacting_bonds": ["Al–H 1.59 Å, order 0.95"], "charges_e": ["Al +0.49"], "dipole_D": 0.0, "symmetry_number": 6}, "SnHCl": {"spin": "singlet", "reacting_bonds": ["Sn–H 1.77 Å, order 0.96"], "charges_e": ["Sn +0.39"], "dipole_D": 2.78, "symmetry_number": 1}, "AlH2Cl": {"spin": "singlet", "reacting_bonds": ["Al–Cl 2.10 Å, order 1.18"], "charges_e": ["Al +0.52"], "dipole_D": 1.3, "symmetry_number": 2}}, "reaction_enthalpy_at_298_K_kJ_mol": {"ωB97M-V": -16.5, "PW6B95-D3(BJ)": -11.0, "PBE0-D3(BJ)": -12.9, "r²SCAN-D4": -12.8, "CCSD(T)": -15.6, "range": "5.5 kJ/mol, 40% of their mean size", "signs": "agree"}, "of_which_zero_point_kJ_mol": 0.9, "reaction_entropy_at_298_K_J_mol_K": 14.6, "ωB97M-V_reaction_free_energy_at_1_bar_kJ_mol": {"100 °C": -22.0, "200 °C": -23.6, "300 °C": -25.2, "400 °C": -26.8}, "paths": [{"whole_spin": "singlet", "tries": 64, "path": "The lowest found. A lower one may exist.", "stages": [{"no_barrier": "On the potential the free reactants can fall together into an intermediate with both the old and the new bonds with no barrier. ωB97X-D3(BJ) single points at 22 places on that approach, from +0 to -155 kJ/mol over those molecules in their lowest spins, show none over 4 kJ/mol, though one between two of them wouldn't show, and that functional and basis tend to bind more than ωB97M-V does."}, {"no_barrier": "On the potential the free products can fall together into an intermediate with both the old and the new bonds with no barrier. ωB97X-D3(BJ) single points at 16 places on that approach, from +0 to -147 kJ/mol over those molecules in their lowest spins, show none over 4 kJ/mol, though one between two of them wouldn't show, and that functional and basis tend to bind more than ωB97M-V does."}], "lowest_complexes_found": [{"what": "the products' complex", "enthalpy_over_the_free_reactants_at_298_K_kJ_mol": {"ωB97M-V": -159.9, "PW6B95-D3(BJ)": -160.3, "PBE0-D3(BJ)": -165.7, "r²SCAN-D4": -168.5, "range": "8.6 kJ/mol, 5% of their mean size", "signs": "agree"}, "entropy_at_298_K_J_mol_K": -141.7, "parting": ["Sn–Cl 4.43 Å, order 0.00", "Al–H 3.32 Å, order 0.00"], "forming": ["Sn–H 1.76 Å, order 0.96", "Al–Cl 2.10 Å, order 1.16"], "other_bonds_between_the_two": ["Sn–Al 3.05 Å, order 0.21", "Sn–H 1.94 Å, order 0.46", "Cl–Al 2.23 Å, order 0.75"], "charge_on_the_first_reactants_atoms_e": 0.0}, {"what": "an intermediate with both the old and the new bonds", "enthalpy_over_the_free_reactants_at_298_K_kJ_mol": {"ωB97M-V": -129.4, "PW6B95-D3(BJ)": -135.1, "PBE0-D3(BJ)": -138.6, "r²SCAN-D4": -141.1, "range": "11.7 kJ/mol, 9% of their mean size", "signs": "agree"}, "entropy_at_298_K_J_mol_K": -141.5, "parting": ["Sn–Cl 2.60 Å, order 0.50", "Al–H 1.74 Å, order 0.47"], "forming": ["Sn–H 1.97 Å, order 0.46", "Al–Cl 2.27 Å, order 0.68"], "other_bonds_between_the_two": ["Sn–Al 3.10 Å, order 0.19"], "charge_on_the_first_reactants_atoms_e": 0.08}, {"what": "the reactants' complex", "enthalpy_over_the_free_reactants_at_298_K_kJ_mol": {"ωB97M-V": -16.2, "PW6B95-D3(BJ)": -21.6, "PBE0-D3(BJ)": -30.0, "r²SCAN-D4": -31.5, "range": "15.3 kJ/mol, 62% of their mean size", "signs": "agree"}, "entropy_at_298_K_J_mol_K": -132.4, "parting": ["Sn–Cl 2.33 Å, order 1.01", "Al–H 1.65 Å, order 0.70"], "forming": ["Sn–H 2.30 Å, order 0.24", "Al–Cl 4.36 Å, order 0.04"], "other_bonds_between_the_two": ["Sn–Al 2.73 Å, order 0.52"], "charge_on_the_first_reactants_atoms_e": 0.0}]}], "rates": {"no_saddle": "The methods enter only by the reaction's free energy, so their agreement says nothing of the rate's error.", "°C": [100, 200, 300, 400], "log10_rate_constant_cm3_per_molecule_and_s": {"hard spheres": [-9.4, -9.3, -9.3, -9.2]}, "ωB97M-V_log10_chance_per_collision": [0.0, 0.0, 0.0, 0.0], "ωB97M-V_limited_at_300_°C_by": "the reactants' meeting, so this is only a ceiling, and the need to line up can make the real rate far lower"}, "doubts": ["Some of these results are doubtful; see the notes after them."], "notes_on_the_results": {"doubts": ["At 100 °C and 1 bar a complex's free energy in ωB97M-V is 85 kJ/mol under both the free reactants' and the products'. So once collisions have cooled it the pair can be held there, and the products may come far more slowly than this rate, which counts only free reactants."]}, "run_times": ["search over shapes, conformers and spins, with the learned potential OrbMol-v2, 4 runs (3 to 4 atoms): 10 to 14 s each on 4 vCPUs (AMD EPYC, Intel Xeon).", "ωB97X-D3(BJ) relaxations and vibrations, and single points in four functionals, in PySCF, 4 runs (3 to 4 atoms): 15 to 57 s each on 4 vCPUs (AMD EPYC).", "search for a reaction's path, with the learned potential OrbMol-v2 (7 atoms): 97 s on 16 vCPUs (AMD EPYC).", "ωB97X-D3(BJ) single points along a path, in PySCF, 2 runs (7 atoms): 65 to 70 s each on 8 vCPUs (AMD EPYC).", "ωB97X-D3(BJ) relaxation of a complex, its vibrations, and single points in four functionals, in PySCF, 3 runs (7 atoms): 121 to 284 s each on 8 vCPUs (AMD EPYC, Intel Xeon).", "CCSD(T) in a triple-zeta basis, and MP2 in that and a quadruple-zeta one, in PySCF, 4 runs (3 to 4 atoms): 7 to 56 s each on 4 vCPUs (AMD EPYC)."]}